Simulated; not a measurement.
{"material": "Pmn2₁ TaIrTe₄(001) on P-4m2 AlGaAs₂(100) [zincblende (110)]", "family": "metals on semiconductors and insulators", "design": {"substrate": "AlGaAs2", "film": "TaIrTe4", "fit": 1}, "method": "One abrupt interface between two stoichiometric slabs in vacuum, at 0 K, with the film strained to the substrate. Indices are on the axes of each space group's standard setting. Each crystal was relaxed beforehand in r²SCAN+rVV10 in VASP. The learned potential PET-MAD ranked its faces and endings, and with D3 chose the arrangement, and but for magnetic metals and some other magnets set the film's thinning and inner displacements and each slab's far face, which DFT holds as they are. r²SCAN+rVV10 in our DFT code (PAW, 480 eV, dipole correction) relaxed up to 6 Å on each side of the interface, and the same atoms of each slab alone, for up to three pairs of endings. The values are those of the pair with the highest work of separation less the cost of its two cuts, which is the potential's less what the bare slabs gain in DFT. Band edges are those of the unstrained bulk crystals in HSE06, plus any spin–orbit shift from r²SCAN in VASP, lined up by the atoms' potentials in each slab's middle, and followed to the interface along any field there.", "check_against_measurements": {"summary": "The barriers were compared with published measurements on 249 pairs, whatever face was measured and with a pair's two barriers related by its measured gap, and were 0.45 eV off for electrons and 0.53 for holes (root mean square), with the largest misses on wide gaps. Their differences between two substrates under one metal beat predicting none, though for electrons only narrowly without the gaps of over 5 eV, but those between two metals on one substrate didn't: they were 0.44 eV off against 0.38, though 70% of those measured at 0.2 eV or more had the right sign. The works were compared with those of 62 pairs, mostly from liquid drops on ceramics or glass and then raised by 28% (the median by which the solid metals' calculated surface energies exceed their liquids' measured surface tensions), and were 0.76 J/m² too high on average, most of all on nitrides, SiC and diamond, and their differences were worse than predicting none (1.04 against 0.54 J/m²). The dipole is unchecked. Where two metals' barriers were calculated to differ by 0.65 eV or more, the measured difference was typically a third of that, so a ranking of metals is the calculation's, and may not hold in real contacts. The 25 electron barriers that were calculated at 0.6 eV or less, with 1.5 eV or more for holes, were 0.5 eV too low on average. About a fifth of the library was added after this comparison: most of its magnets, ordered alloys and semimetals, every crystal of over 24 atoms, and those with Pr, Nd or a noble gas. Eleven electron barriers with those metals, seven of them Cr's, were then 0.77 eV off, or 0.43 without Cr on BN, which was 2.2 eV too low. Three more were stopped unfinished.", "properties": {"electron barrier": {"bar": "missed, with an error in a change of substrate of 0.63 eV, against a bar of 0.40 and 1.31 for predicting no change", "least_change_taken_as_resolved": "0.65 eV"}, "hole barrier": {"bar": "missed, with an error in a change of substrate of 0.80 eV, against a bar of 0.40 and 1.71 for predicting no change", "least_change_taken_as_resolved": "0.8 eV"}}, "failed": {"a barrier's change between two metals on one substrate": "an error of 0.44 eV, against a bar of 0.40 and 0.38 for predicting no change", "work of separation": "an error in a change of 1.04 J/m², against a bar of 0.45 and 0.54 for predicting no change"}}, "known_limit": "Against measurements of liquid metals on crystals with a gap, this method's works of separation did worse than predicting no change. They are those of ideal, clean faces, and can be many times the measured ones, above all on diamond, SiC and nitrides.", "warnings": ["Under this face, AlGaAs₂'s ordered cell has planes with unlike shares of Ga and Al, where a random alloy's are alike. So its bare levels and the values belong to this ordering and ending, and needn't be the alloy's.", "AlGaAs₂ is a small ordered cell, which stands for a crystal whose mixed atoms are usually disordered. Its gap and band edges may differ from a random one's by a few tenths of an eV.", "Nothing tests how far the two crystals would react in time, or whether this interface could be grown. Other faces, endings or oxygen contents can give very different values."], "caution": "Some of these results are doubtful; see the notes after them.", "substrate": {"formula": "AlGaAs2", "space_group": "P-4m2", "lattice_lengths_A": [3.996, 3.996, 5.672], "face": "(100)", "cells_in_the_ending": 1, "outer_planes_before_relaxing": "AlAs, GaAs at 2.0 Å", "on_the_relaxed_bare_face": "each element's outermost atom lies at a depth of 0.0 Å for As, 0.7 Å for Al and 2.2 Å for Ga", "hse06_gap_eV": 1.75, "r2scan_rvv10_gap_without_spin_orbit_coupling_eV": 1.46, "spin_orbit_coupling_included": true, "bare_ionisation_energy_eV": 5.41, "bare_electron_affinity_eV": 3.66}, "film": {"formula": "TaIrTe4", "space_group": "Pmn2_1", "lattice_lengths_A": [3.817, 12.539, 13.399], "face": "(001)", "cells_in_the_ending": 1, "outer_planes_before_relaxing": "Te₂, Te₂ at 0.6 Å, Ta₂Ir₂ at 2.0 Å", "on_the_relaxed_bare_face": "each element's outermost atom lies at a depth of 0.0 Å for Te, 1.9 Å for Ta and 2.0 Å for Ir", "note": "The lattice lengths are the unstrained crystal's, and the bare levels the strained film's.", "bare_work_function_eV": 4.36}, "fit": "3 cells of TaIrTe₄(001) on 6 of AlGaAs₂(100), with [100] along [001], in 136.0 Å² and 216 atoms; the film is strained by −0.9% and −4.4% in the plane and +3.1% along its normal", "values": {"electron_barrier_eV": 0.85, "hole_barrier_eV": 0.9, "work_of_separation_J_per_m2": 0.28, "shortest_distance_across_A": 3.26, "interface_dipole_eV": -0.15}, "standard_errors": {}, "definitions": {"electron_barrier_eV": "The substrate's conduction edge less the Fermi level.", "hole_barrier_eV": "The Fermi level less the substrate's valence edge.", "work_of_separation_J_per_m2": "The energy to part the interface into two relaxed slabs, with the film still strained.", "shortest_distance_across_A": "The shortest distance between an atom of the substrate and one of the film.", "interface_dipole_eV": "How far joining raises the film's levels against the substrate's, from where a common vacuum level puts them."}, "search": ["the learned potential PET-MAD, with D3's dispersion, relaxed 32 placings of 2 pairs of endings, and has a work of separation of 0.28 J/m² for this one", "AlGaAs₂ ends, before relaxing and in one cell of its face, in AlAs, GaAs at 2.0 Å", "TaIrTe₄ ends, before relaxing and in one cell of its face, in Te₂, Te₂ at 0.6 Å, Ta₂Ir₂ at 2.0 Å", "AlGaAs₂'s indices are on its ordered cell's axes, and its (100) is the (110) face of its parent zincblende"], "other_endings": ["in the same DFT with AlGaAs₂ ending in GaAs, AlAs at 2.0 Å, which ranks 0.02 J/m² behind: electron barrier 0.66 eV, hole barrier 1.09 eV, dipole −0.05 eV and work of separation 0.26 J/m², with a bare ionisation energy of 5.51 eV for AlGaAs₂ and Te–As nearest across (its joined cell's furthest atom, of Ga, moved 0.61 Å)"], "bonding": "shortest distance across 3.26 Å (Te–As, the film's atom first); contacts within 1.17 times their covalent radii and 0.7 Å of both atoms' shortest: none", "structure": {"cell_A": [[0.0, 11.344, 0.0], [-11.988, 0.0, 0.0], [0.0, 0.0, 50.4]], "symbols": "Ga As Al As Ga As Al As Ga As Al As Ga As Al As Ga As Al As Ga As Al As Ga As Al As Ga As Al As Ga As Al As Ga As Al As Ga As Al As Ga As Al As Ga As Al As Ga As Al As Ga As Al As Ga As Al As Ga As Al As Ga As Al As Ga As Al As Ga As Al As Ga As Al As Ga As Al As Ga As Al As Ga As Al As Ga As Al As Ga As Al As Ga As Al As Ga As Al As Ga As Al As Ga As Al As Ga As Al As Ga As Al As Ga As Al As Ga As Al As Ga As Al As Ga As Al As Te Te Te Te Ta Ir Ir Ta Te Te Te Te Te Te Te Te Ta Ir Ir Ta Te Te Te Te Te Te Te Te Ta Ir Ir Ta Te Te Te Te Te Te Te Te Ta Ir Ir Ta Te Te Te Te Te Te Te Te Ta Ir Ir Ta Te Te Te Te Te Te Te Te Ta Ir Ir Ta Te Te Te Te", "substrate_atoms": 144, "positions_from_the_learned_potential_A": [[-7.99, 10.93, 7.87], [-6.0, 4.08, 7.18], [-5.99, 2.85, 9.31], [-7.99, 1.43, 9.43], [-7.99, 11.33, 11.43], [-5.99, 4.22, 11.39], [-5.99, 2.84, 13.41], [-7.99, 1.42, 13.41], [-7.99, 0.0, 15.41], [-5.99, 4.25, 15.41], [-5.99, 2.84, 17.4], [-7.99, 1.42, 17.4], [-7.99, 0.0, 19.4], [-5.99, 4.25, 19.4], [-5.99, 2.84, 21.4], [-7.99, 1.42, 21.4], [-7.99, 0.0, 23.4], [-5.99, 4.25, 23.4], [-6.0, 2.82, 25.37], [-8.0, 1.41, 25.4], [-7.99, 0.02, 27.44], [-6.0, 4.26, 27.36], [-6.0, 2.47, 28.98], [-7.98, 1.24, 29.57], [-7.99, 5.25, 7.87], [-6.0, 9.75, 7.18], [-5.99, 8.52, 9.31], [-7.99, 7.1, 9.43], [-7.99, 5.65, 11.43], [-5.99, 9.89, 11.39], [-5.99, 8.51, 13.41], [-7.99, 7.09, 13.41], [-7.99, 5.67, 15.41], [-5.99, 9.92, 15.41], [-5.99, 8.51, 17.4], [-7.99, 7.09, 17.4], [-7.99, 5.67, 19.4], [-5.99, 9.92, 19.4], [-5.99, 8.51, 21.4], [-7.99, 7.09, 21.4], [-7.99, 5.67, 23.4], [-5.99, 9.92, 23.4], [-5.99, 8.5, 25.38], [-8.0, 7.09, 25.4], [-8.0, 5.68, 27.42], [-5.99, 9.94, 27.39], [-5.99, 8.17, 29.04], [-7.98, 6.92, 29.55], [-4.0, 10.93, 7.87], [-2.0, 4.08, 7.18], [-2.0, 2.85, 9.31], [-4.0, 1.43, 9.43], [-3.99, 11.33, 11.43], [-2.0, 4.22, 11.39], [-2.0, 2.84, 13.41], [-4.0, 1.42, 13.41], [-4.0, 0.0, 15.41], [-2.0, 4.25, 15.41], [-2.0, 2.84, 17.4], [-4.0, 1.42, 17.4], [-4.0, 0.0, 19.4], [-2.0, 4.25, 19.4], [-2.0, 2.84, 21.4], [-4.0, 1.42, 21.4], [-4.0, 0.0, 23.4], [-2.0, 4.25, 23.4], [-1.99, 2.83, 25.38], [-3.99, 1.41, 25.41], [-4.0, 0.03, 27.45], [-2.0, 4.26, 27.39], [-1.99, 2.47, 29.01], [-4.01, 1.27, 29.59], [-4.0, 5.25, 7.87], [-2.0, 9.75, 7.18], [-2.0, 8.52, 9.31], [-4.0, 7.1, 9.43], [-3.99, 5.65, 11.43], [-2.0, 9.89, 11.39], [-2.0, 8.51, 13.41], [-4.0, 7.09, 13.41], [-4.0, 5.67, 15.41], [-2.0, 9.92, 15.41], [-2.0, 8.51, 17.4], [-4.0, 7.09, 17.4], [-4.0, 5.67, 19.4], [-2.0, 9.92, 19.4], [-2.0, 8.51, 21.4], [-4.0, 7.09, 21.4], [-4.0, 5.67, 23.4], [-2.0, 9.92, 23.4], [-1.99, 8.51, 25.38], [-3.99, 7.09, 25.39], [-4.01, 5.68, 27.4], [-1.99, 9.95, 27.39], [-2.0, 8.12, 28.94], [-4.01, 6.9, 29.53], [-0.0, 10.93, 7.87], [-9.99, 4.08, 7.18], [-9.99, 2.85, 9.31], [-0.0, 1.43, 9.43], [-11.98, 11.33, 11.43], [-9.99, 4.22, 11.39], [-9.99, 2.84, 13.41], [0.0, 1.42, 13.41], [0.0, 0.0, 15.41], [-9.99, 4.25, 15.41], [-9.99, 2.84, 17.4], [0.0, 1.42, 17.4], [0.0, 0.0, 19.4], [-9.99, 4.25, 19.4], [-9.99, 2.84, 21.4], [0.0, 1.42, 21.4], [0.0, 0.0, 23.4], [-9.99, 4.25, 23.4], [-10.0, 2.84, 25.4], [-0.0, 1.42, 25.41], [-11.98, 0.06, 27.47], [-10.0, 4.25, 27.42], [-10.0, 2.5, 29.1], [-0.01, 1.24, 29.64], [-0.0, 5.25, 7.87], [-9.99, 9.75, 7.18], [-9.99, 8.52, 9.31], [-0.0, 7.1, 9.43], [-11.98, 5.65, 11.43], [-9.99, 9.89, 11.39], [-9.99, 8.51, 13.41], [0.0, 7.09, 13.41], [0.0, 5.67, 15.41], [-9.99, 9.92, 15.41], [-9.99, 8.51, 17.4], [0.0, 7.09, 17.4], [0.0, 5.67, 19.4], [-9.99, 9.92, 19.4], [-9.99, 8.51, 21.4], [0.0, 7.09, 21.4], [0.0, 5.67, 23.4], [-9.99, 9.92, 23.4], [-10.0, 8.51, 25.38], [-0.0, 7.08, 25.42], [-11.99, 5.71, 27.49], [-10.0, 9.95, 27.39], [-10.0, 8.13, 28.97], [-0.01, 6.94, 29.64], [-11.95, 3.45, 43.22], [-5.79, 3.46, 43.19], [-8.91, 5.35, 42.75], [-2.88, 5.34, 42.61], [-11.4, 5.34, 41.29], [-5.22, 5.34, 41.33], [-1.7, 3.45, 41.15], [-7.5, 3.45, 41.15], [-4.03, 3.45, 39.9], [-9.98, 3.45, 39.72], [-1.15, 5.34, 39.28], [-6.93, 5.35, 39.23], [-4.29, 5.33, 36.44], [-10.37, 5.32, 36.41], [-7.3, 3.44, 35.91], [-1.31, 3.43, 35.81], [-4.83, 3.47, 34.48], [-10.96, 3.45, 34.53], [-2.52, 5.33, 34.41], [-8.68, 5.33, 34.34], [-0.18, 5.35, 33.14], [-6.21, 5.35, 32.85], [-3.05, 3.48, 32.5], [-9.3, 3.45, 32.4], [-11.95, 11.02, 43.22], [-5.79, 11.02, 43.19], [-8.91, 1.57, 42.75], [-2.88, 1.56, 42.61], [-11.4, 1.56, 41.29], [-5.22, 1.56, 41.33], [-1.7, 11.01, 41.15], [-7.5, 11.02, 41.15], [-4.03, 11.02, 39.9], [-9.98, 11.01, 39.72], [-1.15, 1.56, 39.28], [-6.93, 1.57, 39.23], [-4.27, 1.55, 36.39], [-10.36, 1.56, 36.39], [-7.3, 11.02, 35.91], [-1.32, 11.04, 35.84], [-4.82, 10.98, 34.47], [-10.96, 11.01, 34.55], [-2.52, 1.56, 34.35], [-8.68, 1.55, 34.31], [-0.18, 1.56, 33.12], [-6.2, 1.55, 32.89], [-3.03, 10.95, 32.51], [-9.32, 10.99, 32.42], [-11.95, 7.23, 43.22], [-5.79, 7.24, 43.19], [-8.91, 9.13, 42.75], [-2.88, 9.13, 42.61], [-11.4, 9.13, 41.29], [-5.22, 9.12, 41.33], [-1.7, 7.23, 41.15], [-7.5, 7.24, 41.15], [-4.03, 7.23, 39.9], [-9.98, 7.23, 39.72], [-1.15, 9.12, 39.28], [-6.93, 9.13, 39.23], [-4.31, 9.12, 36.45], [-10.38, 9.13, 36.42], [-7.32, 7.23, 35.92], [-1.33, 7.22, 35.87], [-4.84, 7.23, 34.5], [-10.98, 7.23, 34.6], [-2.53, 9.13, 34.46], [-8.69, 9.13, 34.35], [-0.2, 9.12, 33.15], [-6.21, 9.1, 32.81], [-2.99, 7.25, 32.6], [-9.35, 7.23, 32.48]], "relaxed_positions_A": [[-7.99, 10.93, 7.87], [-6.0, 4.08, 7.18], [-5.99, 2.85, 9.31], [-7.99, 1.43, 9.43], [-7.99, 11.33, 11.43], [-5.99, 4.22, 11.39], [-5.99, 2.84, 13.41], [-7.99, 1.42, 13.41], [-7.99, 0.0, 15.41], [-5.99, 4.25, 15.41], [-5.99, 2.84, 17.4], [-7.99, 1.42, 17.4], [-7.99, 0.0, 19.4], [-5.99, 4.25, 19.4], [-5.99, 2.84, 21.4], [-7.99, 1.42, 21.4], [-7.99, 0.0, 23.4], [-5.99, 4.25, 23.4], [-5.99, 2.82, 25.38], [-8.0, 1.4, 25.41], [-7.99, 0.03, 27.45], [-6.0, 4.25, 27.39], [-5.99, 2.47, 29.03], [-7.97, 1.23, 29.59], [-7.99, 5.25, 7.87], [-6.0, 9.75, 7.18], [-5.99, 8.52, 9.31], [-7.99, 7.1, 9.43], [-7.99, 5.65, 11.43], [-5.99, 9.89, 11.39], [-5.99, 8.51, 13.41], [-7.99, 7.09, 13.41], [-7.99, 5.67, 15.41], [-5.99, 9.92, 15.41], [-5.99, 8.51, 17.4], [-7.99, 7.09, 17.4], [-7.99, 5.67, 19.4], [-5.99, 9.92, 19.4], [-5.99, 8.51, 21.4], [-7.99, 7.09, 21.4], [-7.99, 5.67, 23.4], [-5.99, 9.92, 23.4], [-5.99, 8.51, 25.4], [-8.0, 7.08, 25.4], [-7.99, 5.68, 27.43], [-6.0, 9.93, 27.42], [-5.99, 8.17, 29.09], [-7.99, 6.91, 29.55], [-4.0, 10.93, 7.87], [-2.0, 4.08, 7.18], [-2.0, 2.85, 9.31], [-4.0, 1.43, 9.43], [-3.99, 11.33, 11.43], [-2.0, 4.22, 11.39], [-2.0, 2.84, 13.41], [-4.0, 1.42, 13.41], [-4.0, 0.0, 15.41], [-2.0, 4.25, 15.41], [-2.0, 2.84, 17.4], [-4.0, 1.42, 17.4], [-4.0, 0.0, 19.4], [-2.0, 4.25, 19.4], [-2.0, 2.84, 21.4], [-4.0, 1.42, 21.4], [-4.0, 0.0, 23.4], [-2.0, 4.25, 23.4], [-2.0, 2.83, 25.39], [-3.99, 1.4, 25.41], [-4.0, 0.02, 27.47], [-2.0, 4.27, 27.4], [-1.99, 2.46, 29.02], [-4.0, 1.26, 29.61], [-4.0, 5.25, 7.87], [-2.0, 9.75, 7.18], [-2.0, 8.52, 9.31], [-4.0, 7.1, 9.43], [-3.99, 5.65, 11.43], [-2.0, 9.89, 11.39], [-2.0, 8.51, 13.41], [-4.0, 7.09, 13.41], [-4.0, 5.67, 15.41], [-2.0, 9.92, 15.41], [-2.0, 8.51, 17.4], [-4.0, 7.09, 17.4], [-4.0, 5.67, 19.4], [-2.0, 9.92, 19.4], [-2.0, 8.51, 21.4], [-4.0, 7.09, 21.4], [-4.0, 5.67, 23.4], [-2.0, 9.92, 23.4], [-1.99, 8.51, 25.39], [-3.99, 7.08, 25.39], [-4.01, 5.68, 27.42], [-2.0, 9.95, 27.4], [-2.0, 8.11, 28.96], [-4.0, 6.89, 29.56], [-0.0, 10.93, 7.87], [-9.99, 4.08, 7.18], [-9.99, 2.85, 9.31], [-0.0, 1.43, 9.43], [-11.98, 11.33, 11.43], [-9.99, 4.22, 11.39], [-9.99, 2.84, 13.41], [0.0, 1.42, 13.41], [0.0, 0.0, 15.41], [-9.99, 4.25, 15.41], [-9.99, 2.84, 17.4], [0.0, 1.42, 17.4], [0.0, 0.0, 19.4], [-9.99, 4.25, 19.4], [-9.99, 2.84, 21.4], [0.0, 1.42, 21.4], [0.0, 0.0, 23.4], [-9.99, 4.25, 23.4], [-9.99, 2.84, 25.4], [0.0, 1.41, 25.4], [-11.99, 0.05, 27.46], [-9.99, 4.25, 27.44], [-9.99, 2.49, 29.13], [-0.01, 1.23, 29.63], [-0.0, 5.25, 7.87], [-9.99, 9.75, 7.18], [-9.99, 8.52, 9.31], [-0.0, 7.1, 9.43], [-11.98, 5.65, 11.43], [-9.99, 9.89, 11.39], [-9.99, 8.51, 13.41], [0.0, 7.09, 13.41], [0.0, 5.67, 15.41], [-9.99, 9.92, 15.41], [-9.99, 8.51, 17.4], [0.0, 7.09, 17.4], [0.0, 5.67, 19.4], [-9.99, 9.92, 19.4], [-9.99, 8.51, 21.4], [0.0, 7.09, 21.4], [0.0, 5.67, 23.4], [-9.99, 9.92, 23.4], [-9.99, 8.51, 25.39], [0.0, 7.07, 25.41], [-11.99, 5.7, 27.47], [-10.0, 9.94, 27.4], [-10.0, 8.12, 28.99], [-0.01, 6.92, 29.62], [-11.88, 3.45, 43.35], [-5.72, 3.45, 43.32], [-8.83, 5.34, 42.88], [-2.81, 5.34, 42.74], [-11.32, 5.34, 41.42], [-5.15, 5.34, 41.46], [-1.62, 3.44, 41.28], [-7.42, 3.45, 41.28], [-3.96, 3.45, 40.03], [-9.91, 3.44, 39.85], [-1.07, 5.34, 39.41], [-6.86, 5.34, 39.36], [-4.24, 5.33, 36.53], [-10.38, 5.32, 36.43], [-7.31, 3.44, 35.96], [-1.29, 3.43, 35.86], [-4.81, 3.45, 34.59], [-10.95, 3.45, 34.55], [-2.51, 5.33, 34.49], [-8.69, 5.35, 34.38], [-0.19, 5.34, 33.18], [-6.18, 5.35, 32.96], [-3.06, 3.47, 32.59], [-9.3, 3.46, 32.41], [-11.88, 11.01, 43.35], [-5.72, 11.01, 43.32], [-8.83, 1.56, 42.88], [-2.81, 1.56, 42.74], [-11.32, 1.56, 41.42], [-5.15, 1.56, 41.46], [-1.62, 11.01, 41.28], [-7.42, 11.01, 41.28], [-3.96, 11.01, 40.03], [-9.91, 11.01, 39.85], [-1.07, 1.56, 39.41], [-6.86, 1.56, 39.36], [-4.22, 1.56, 36.52], [-10.36, 1.56, 36.41], [-7.31, 11.02, 35.97], [-1.3, 11.04, 35.91], [-4.81, 11.01, 34.58], [-10.97, 11.01, 34.58], [-2.51, 1.56, 34.44], [-8.69, 1.54, 34.35], [-0.18, 1.56, 33.17], [-6.18, 1.56, 32.97], [-3.04, 10.95, 32.61], [-9.33, 10.99, 32.44], [-11.88, 7.23, 43.35], [-5.72, 7.23, 43.32], [-8.83, 9.12, 42.88], [-2.81, 9.12, 42.74], [-11.32, 9.12, 41.42], [-5.15, 9.12, 41.46], [-1.62, 7.23, 41.28], [-7.42, 7.23, 41.28], [-3.96, 7.23, 40.03], [-9.91, 7.23, 39.85], [-1.07, 9.12, 39.41], [-6.86, 9.12, 39.36], [-4.27, 9.13, 36.55], [-10.4, 9.13, 36.44], [-7.32, 7.23, 35.99], [-1.32, 7.21, 35.94], [-4.83, 7.23, 34.61], [-10.99, 7.23, 34.62], [-2.52, 9.13, 34.55], [-8.7, 9.12, 34.39], [-0.21, 9.12, 33.2], [-6.19, 9.11, 32.94], [-3.02, 7.27, 32.68], [-9.36, 7.24, 32.49]], "largest_force_eV_per_A": 0.047}, "notes_on_the_results": {"warnings": ["TaIrTe₄ has few states at its Fermi level, which its faces, strain or doping can therefore move, and it's calculated without spin–orbit coupling."]}, "run_times": ["structure search with the learned potential PET-MAD and D3 (216 atoms): 321 s on 16 vCPUs (AMD EPYC).", "r²SCAN+rVV10 potentials and edges of a bulk crystal in our DFT code (4 atoms): 7 s on 16 vCPUs (Intel Xeon).", "HSE06 band edges of a bulk crystal in our DFT code (4 atoms): 9 s on 16 vCPUs (AMD EPYC).", "r²SCAN+rVV10 relaxation of a slab in our DFT code, 5 runs (72 to 216 atoms): 291 to 1,451 s each on 16 vCPUs (Intel Xeon).", "r²SCAN+rVV10 single point of a slab in our DFT code, 2 runs (216 atoms): 502 to 527 s each on 60 vCPUs (AMD EPYC).", "r²SCAN+rVV10 single point of a slab in our DFT code, 3 runs (72 to 144 atoms): 141 to 667 s each on 16 vCPUs (Intel Xeon)."]}